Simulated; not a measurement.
{"material": "amorphous Si₄₆Al₄₄Ti₁₀ oxynitride with 21% N", "family": "silicate, aluminate and oxynitride glasses", "design": {"Al": 44, "Mg": 0, "Sr": 0, "La": 0, "Y": 0, "Sc": 0, "Ta": 0, "Ti": 10, "nitrogen": 21}, "nominal_atomic_percent": {"Si": 17.62, "Al": 16.85, "Ti": 3.83, "O": 48.74, "N": 12.96}, "method": "One small cell of this glass, which a learned potential quenched from the melt. r²SCAN in the DFT code relaxed the atoms without spin, in a cell whose volume the potential had set, and HSE06 was run on the result. A gap lies between a cell's highest filled and lowest empty levels at Γ, so tail and defect states count. The formation energy is from the elements' crystals and O₂ and N₂ molecules, with no correction. The quench is many orders of magnitude faster than any real melt's, and the glass has no hydrogen or pores, so a deposited film may be denser or lighter. This composition may crystallise, unmix or lose nitrogen when it is really melted.", "check_against_measurements": "None of these values has been checked against measurements.", "atoms_in_the_cell": {"Al": 13, "N": 11, "O": 39, "Si": 15, "Ti": 3}, "shows_crystalline_order": false, "formation_energy_ev_per_atom": -2.533, "r2scan_gap_ev": 2.436, "hse06_gap_ev": 3.593, "relaxation": {"converged": true, "steps": 6, "energy_change_ev": -0.147, "largest_force_left_ev_per_angstrom": 0.047}, "structure_from_the_learned_potential": {"cubic_cell_side_angstrom": 10.092, "positions_angstrom": {"Al": [[5.99, 7.631, 0.136], [3.457, 1.468, 0.753], [0.489, 0.769, 1.953], [1.127, 3.293, 6.663], [3.316, 7.014, 8.709], [9.737, 8.422, 8.926], [2.642, 8.466, 5.899], [4.374, 3.798, 6.044], [4.337, 3.94, 9.045], [2.445, 5.605, 6.39], [9.498, 5.298, 0.026], [0.341, 1.049, 5.504], [8.421, 9.902, 4.051]], "N": [[8.108, 4.866, 1.129], [6.45, 7.342, 5.598], [8.772, 0.27, 6.075], [1.257, 1.569, 7.074], [9.393, 7.535, 7.296], [7.634, 3.826, 3.8], [6.094, 3.745, 9.649], [4.945, 8.038, 8.558], [8.868, 8.204, 4.622], [8.592, 5.414, 5.745], [3.393, 0.752, 9.148]], "O": [[6.841, 1.018, 0.562], [8.818, 4.997, 8.472], [4.627, 0.918, 1.871], [10.015, 4.882, 3.152], [5.136, 3.16, 4.664], [9.407, 1.471, 0.884], [2.659, 3.788, 6.092], [2.644, 7.552, 0.11], [1.768, 5.979, 4.769], [1.852, 1.945, 1.609], [0.805, 5.024, 7.141], [1.409, 6.891, 2.36], [7.806, 6.375, 3.264], [9.978, 0.721, 3.674], [5.699, 3.829, 2.074], [8.135, 1.908, 8.523], [5.564, 6.067, 0.697], [4.272, 5.617, 6.022], [3.345, 3.267, 0.303], [1.001, 9.276, 1.419], [6.376, 5.494, 7.593], [7.039, 0.269, 3.154], [1.098, 9.359, 8.527], [2.454, 7.241, 7.145], [0.063, 7.101, 0.058], [1.028, 9.246, 5.643], [6.291, 0.461, 7.336], [3.402, 5.287, 8.513], [5.932, 8.804, 1.343], [3.889, 7.894, 4.817], [5.044, 3.207, 7.527], [7.567, 2.763, 6.346], [3.276, 9.816, 6.895], [2.347, 4.427, 2.542], [0.805, 4.291, 0.369], [5.35, 5.647, 3.801], [8.611, 9.66, 9.305], [7.427, 7.434, 9.202], [9.922, 2.965, 5.414]], "Si": [[4.971, 6.704, 4.984], [6.097, 0.232, 1.813], [9.586, 8.693, 6.038], [8.293, 0.986, 9.95], [7.716, 1.201, 7.063], [1.403, 5.571, 3.277], [5.903, 4.089, 3.628], [7.903, 6.839, 4.811], [1.349, 7.756, 1.017], [2.084, 0.435, 8.003], [9.444, 5.809, 7.166], [8.448, 4.967, 2.764], [8.458, 3.746, 5.264], [6.404, 4.703, 0.889], [1.973, 3.598, 1.197]], "Ti": [[4.71, 9.927, 8.134], [6.532, 7.266, 7.614], [6.924, 3.853, 8.094]]}}, "structure_relaxed_by_dft": {"cubic_cell_side_angstrom": 10.092, "positions_angstrom": {"Al": [[6.034, 7.659, 0.122], [3.459, 1.447, 0.751], [0.466, 0.788, 1.956], [1.124, 3.284, 6.686], [3.295, 7.036, 8.725], [9.676, 8.411, 8.933], [2.64, 8.439, 5.87], [4.375, 3.773, 6.021], [4.33, 3.965, 9.031], [2.465, 5.589, 6.408], [9.522, 5.307, 0.038], [0.325, 1.051, 5.518], [8.406, 9.912, 4.062]], "N": [[8.136, 4.856, 1.137], [6.462, 7.3, 5.607], [8.784, 0.256, 6.097], [1.249, 1.552, 7.083], [9.437, 7.53, 7.286], [7.642, 3.809, 3.799], [6.08, 3.747, 9.647], [4.925, 8.076, 8.569], [8.88, 8.205, 4.616], [8.587, 5.4, 5.754], [3.364, 0.706, 9.155]], "O": [[6.816, 1.038, 0.537], [8.81, 5.024, 8.488], [4.627, 0.908, 1.876], [10.039, 4.842, 3.157], [5.126, 3.148, 4.629], [9.379, 1.502, 0.908], [2.657, 3.774, 6.112], [2.625, 7.555, 0.135], [1.78, 5.962, 4.777], [1.857, 1.94, 1.603], [0.814, 5.013, 7.162], [1.363, 6.893, 2.373], [7.839, 6.36, 3.257], [9.976, 0.737, 3.69], [5.721, 3.839, 2.052], [8.124, 1.951, 8.533], [5.619, 6.083, 0.655], [4.281, 5.595, 6.003], [3.351, 3.244, 0.283], [0.961, 9.292, 1.419], [6.34, 5.507, 7.659], [7.057, 0.304, 3.128], [1.07, 9.337, 8.541], [2.452, 7.237, 7.134], [0.036, 7.115, 0.071], [1.033, 9.248, 5.642], [6.312, 0.445, 7.35], [3.385, 5.307, 8.509], [5.987, 8.809, 1.345], [3.902, 7.884, 4.807], [5.019, 3.204, 7.533], [7.547, 2.744, 6.332], [3.256, 9.804, 6.891], [2.366, 4.438, 2.535], [0.835, 4.295, 0.355], [5.377, 5.65, 3.779], [8.615, 9.701, 9.303], [7.443, 7.481, 9.12], [9.919, 2.955, 5.433]], "Si": [[4.982, 6.685, 4.974], [6.107, 0.248, 1.8], [9.597, 8.686, 6.04], [8.281, 1.016, 9.954], [7.726, 1.205, 7.075], [1.412, 5.566, 3.283], [5.912, 4.089, 3.618], [7.905, 6.838, 4.8], [1.324, 7.769, 1.029], [2.051, 0.398, 8.017], [9.454, 5.813, 7.166], [8.475, 4.946, 2.775], [8.451, 3.731, 5.272], [6.439, 4.72, 0.884], [1.992, 3.599, 1.198]], "Ti": [[4.687, 9.94, 8.098], [6.482, 7.269, 7.6], [6.922, 3.863, 8.118]]}}, "run_times": ["a learned potential's quench at 7 K/ps in LAMMPS, 4 melts to a run, 4 runs (402 atoms): 4,048 to 4,157 s each on 4 vCPUs (AMD EPYC).", "a learned potential's quench of 6 small cells in LAMMPS (81 atoms): 260 s on 4 vCPUs (AMD EPYC).", "r²SCAN relaxation, 6 runs (81 atoms): 37 to 94 s each on 16 vCPUs (AMD EPYC, Intel Xeon).", "r²SCAN single point, 6 runs (81 atoms): 5 to 10 s each on 16 vCPUs (AMD EPYC).", "HSE06 single point, 6 runs (81 atoms): 13 to 24 s each on 16 vCPUs (AMD EPYC)."]}